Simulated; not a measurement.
{"material": "Pmc2₁ InGaN₂(100) [wurtzite (11-20)] on Fd-3m Si(110)", "family": "junctions of semiconductors and insulators", "design": {"substrate": "Si", "film": "InGaN2", "fit": 1}, "method": "One abrupt interface between two stoichiometric slabs in vacuum, at 0 K, with the film strained to the substrate. Indices are on the axes of each space group's standard setting. Each crystal was relaxed beforehand in r²SCAN+rVV10 in VASP. The learned potential PET-MAD ranked its faces and endings, and with D3 chose the arrangement, and but for magnetic metals and some other magnets set the film's thinning and inner displacements and each slab's far face, which DFT holds as they are. r²SCAN+rVV10 in our DFT code (PAW, 480 eV, dipole correction) relaxed up to 6 Å on each side of the interface, and the same atoms of each slab alone, for up to three pairs of endings. The values are those of the pair with the highest work of separation less the cost of its two cuts, which is the potential's less what the bare slabs gain in DFT. Band edges are those of the unstrained bulk crystals in HSE06, plus any spin–orbit shift from r²SCAN in VASP, lined up by the atoms' potentials in each slab's middle, and followed to the interface along any field there.", "check_against_measurements": {"summary": "The valence offsets were compared with published measurements on 103 pairs, whatever face was measured, and the conduction offsets on 40, many of them derived from measured gaps. They were 0.91 and 0.93 eV off (root mean square). Half of the valence offsets were within 0.38 eV, but 19 missed by over 1 eV, and the worst by 3.9 eV. Sorted afterwards, those with a face that is said to be made neutral by a partly filled plane, or with a warning of a field, did no better than predicting no change, and those with a gap of over 6 eV were about 1.2 eV off. The work and the dipole are unchecked. About a fifth of the library was added after this comparison: most of its magnets, ordered alloys and semimetals, every crystal of over 24 atoms, and those with Pr, Nd or a noble gas.", "properties": {"valence offset": {"bar": "missed, with a mean error in a change of 0.92 eV, against a bar of 0.35 and 1.76 for predicting no change", "least_change_taken_as_resolved": "0.95 eV"}, "conduction offset": {"bar": "missed, with a mean error in a change of 0.70 eV, against a bar of 0.35 and 1.42 for predicting no change", "least_change_taken_as_resolved": "0.95 eV"}}}, "known_limit": "Our DFT code often warns that a k-mesh, which is shifted off Γ, lacks the crystal's symmetry. For 107 bulk crystals with that warning, the HSE06 gaps were within 0.1 eV of VASP's. Its effect on the slabs is untested.", "warnings": ["Under this face, InGaN₂'s ordered cell has planes with unlike shares of In and Ga, where a random alloy's are alike. So its bare levels and the values belong to this ordering and ending, and needn't be the alloy's.", "InGaN₂ is a small ordered cell, which stands for a crystal whose mixed atoms are usually disordered. Its gap and band edges may differ from a random one's by a few tenths of an eV.", "Nothing tests how far the two crystals would react in time, or whether this interface could be grown. Other faces, endings or oxygen contents can give very different values."], "caution": "Some of these results are doubtful; see the notes after them.", "substrate": {"formula": "Si", "space_group": "Fd-3m", "lattice_lengths_A": [5.431, 5.431, 5.431], "face": "(110)", "cells_in_the_ending": 1, "outer_planes_before_relaxing": "Si₂, Si₂ at 1.9 Å", "hse06_gap_eV": 1.12, "r2scan_rvv10_gap_without_spin_orbit_coupling_eV": 0.72, "spin_orbit_coupling_included": false, "bare_ionisation_energy_eV": 5.51, "bare_electron_affinity_eV": 4.39}, "film": {"formula": "InGaN2", "space_group": "Pmc2_1", "lattice_lengths_A": [3.341, 5.848, 5.45], "face": "(100)", "cells_in_the_ending": 1, "outer_planes_before_relaxing": "In₂N₂, Ga₂N₂ at 1.7 Å", "on_the_relaxed_bare_face": "each element's outermost atom lies at a depth of 0.0 Å for N, 0.1 Å for In and 1.6 Å for Ga", "note": "The lattice lengths are the unstrained crystal's, and the bare levels the strained film's.", "hse06_gap_eV": 1.59, "r2scan_rvv10_gap_without_spin_orbit_coupling_eV": 0.82, "spin_orbit_coupling_included": true, "bare_ionisation_energy_eV": 5.48, "bare_electron_affinity_eV": 3.88}, "fit": "2 cells of InGaN₂(100) on 3 of Si(110), with [001] along [001], in 62.6 Å² and 190 atoms; the film is strained by −0.3% and −1.5% in the plane and +0.9% along its normal", "values": {"valence_offset_eV": -1.02, "conduction_offset_eV": -0.54, "work_of_separation_J_per_m2": 2.48, "shortest_distance_across_A": 1.74, "interface_dipole_eV": -1.05, "alignment": "staggered (type II), with the lower conduction edge in InGaN₂ and the higher valence edge in Si"}, "standard_errors": {"work_of_separation_J_per_m2": 0.07, "valence_offset_eV": 0.22, "conduction_offset_eV": 0.22, "interface_dipole_eV": 0.4, "shortest_distance_across_A": 0.03}, "definitions": {"valence_offset_eV": "The film's valence edge less the substrate's.", "conduction_offset_eV": "The film's conduction edge less the substrate's.", "work_of_separation_J_per_m2": "The energy to part the interface into two relaxed slabs, with the film still strained.", "shortest_distance_across_A": "The shortest distance between an atom of the substrate and one of the film.", "interface_dipole_eV": "How far joining raises the film's levels against the substrate's, from where a common vacuum level puts them.", "standard_errors": "Rough allowances for tied endings, a field in a slab, charge in r²SCAN's bands or a semimetal's gap on the k-mesh. They aren't statistical, and leave out the method's own error."}, "search": ["the learned potential PET-MAD, with D3's dispersion, relaxed 32 placings of 2 pairs of endings, and has a work of separation of 2.43 J/m² for this one", "Si ends, before relaxing and in one cell of its face, in Si₂, Si₂ at 1.9 Å", "InGaN₂ ends, before relaxing and in one cell of its face, in In₂N₂, Ga₂N₂ at 1.7 Å", "InGaN₂'s indices are on its ordered cell's axes, and its (100) is the (11-20) face of its parent wurtzite", "the far face of Si, away from the interface, is capped with hydrogen, which the count of atoms includes"], "other_endings": ["in the same DFT with InGaN₂ ending in Ga₂N₂, In₂N₂ at 1.7 Å, which ranks 0.15 J/m² behind: valence offset −1.45 eV, conduction offset −0.97 eV, dipole −0.25 eV and work of separation 2.34 J/m², with a bare ionisation energy of 6.71 eV for InGaN₂ and N–Si nearest across (its joined cell's furthest atom, of Ga, moved 0.44 Å; less sure, for a field in a slab, charge in r²SCAN's own bands and states deep in a bare slab's gap)", "another pair of endings ties with the first, in this ranking or in the potential's alone, so its values could have come first"], "bonding": "shortest distance across 1.74 Å (N–Si, the film's atom first); contacts within 1.17 times their covalent radii and 0.7 Å of both atoms' shortest: N–Si 4.8 per nm² at 1.74–1.80 Å, In–Si 4.8 per nm² at 2.44–2.53 Å", "structure": {"cell_A": [[0.0, 5.431, 0.0], [-11.521, 0.0, 0.0], [0.0, 0.0, 60.48]], "symbols": "Si Si Si Si Si Si Si Si Si Si Si Si Si Si Si Si Si Si Si Si Si Si Si Si H H Si Si Si Si Si Si Si Si Si Si Si Si Si Si Si Si Si Si Si Si Si Si Si Si H H Si Si Si Si Si Si Si Si Si Si Si Si Si Si Si Si Si Si Si Si Si Si Si Si H H Ga Ga N N In In N N Ga Ga N N In In N N Ga Ga N N In In N N Ga Ga N N In In N N Ga Ga N N In In N N Ga Ga N N In In N N Ga Ga N N In In N N Ga Ga N N In In N N Ga Ga N N In In N N Ga Ga N N In In N N Ga Ga N N In In N N Ga Ga N N In In N N Ga Ga N N In In N N Ga Ga N N In In N N", "substrate_atoms": 78, "positions_from_the_learned_potential_A": [[-7.67, 1.35, 8.36], [-5.75, 0.02, 8.36], [-5.75, 4.08, 10.26], [-7.67, 2.72, 10.26], [-7.68, 1.36, 12.17], [-5.76, 0.0, 12.17], [-5.76, 4.07, 14.09], [-7.68, 2.72, 14.09], [-7.68, 1.36, 16.01], [-5.76, 0.0, 16.01], [-5.76, 4.07, 17.93], [-7.68, 2.72, 17.93], [-7.68, 1.36, 19.85], [-5.76, 0.0, 19.85], [-5.76, 4.07, 21.77], [-7.68, 2.72, 21.77], [-7.68, 1.36, 23.69], [-5.76, 0.0, 23.69], [-5.81, 4.1, 25.67], [-7.68, 2.71, 25.65], [-7.66, 1.5, 27.7], [-5.84, 5.43, 27.66], [-5.55, 4.22, 29.74], [-7.75, 2.81, 29.8], [-7.67, 2.22, 7.14], [-5.75, 4.58, 7.14], [-3.83, 1.35, 8.36], [-1.91, 0.02, 8.36], [-1.91, 4.08, 10.26], [-3.83, 2.72, 10.26], [-3.84, 1.36, 12.17], [-1.92, 0.0, 12.17], [-1.92, 4.07, 14.09], [-3.84, 2.72, 14.09], [-3.84, 1.36, 16.01], [-1.92, 0.0, 16.01], [-1.92, 4.07, 17.93], [-3.84, 2.72, 17.93], [-3.84, 1.36, 19.85], [-1.92, 0.0, 19.85], [-1.92, 4.07, 21.77], [-3.84, 2.72, 21.77], [-3.84, 1.36, 23.69], [-1.92, 0.0, 23.69], [-1.92, 4.03, 25.55], [-3.89, 2.73, 25.55], [-3.9, 1.22, 27.33], [-1.91, 5.41, 27.42], [-1.96, 3.86, 29.15], [-3.95, 2.72, 29.02], [-3.83, 2.22, 7.14], [-1.91, 4.58, 7.14], [-11.51, 1.35, 8.36], [-9.59, 0.02, 8.36], [-9.59, 4.08, 10.26], [-11.52, 2.72, 10.26], [-11.52, 1.36, 12.17], [-9.6, 0.0, 12.17], [-9.6, 4.07, 14.09], [0.0, 2.72, 14.09], [0.0, 1.36, 16.01], [-9.6, 0.0, 16.01], [-9.6, 4.07, 17.93], [0.0, 2.72, 17.93], [0.0, 1.36, 19.85], [-9.6, 0.0, 19.85], [-9.6, 4.07, 21.77], [-11.52, 2.72, 21.77], [-11.52, 1.36, 23.69], [-9.6, 0.0, 23.69], [-9.56, 4.11, 25.66], [-11.49, 2.74, 25.56], [-11.48, 1.29, 27.38], [-9.53, 0.05, 27.62], [-9.8, 4.16, 29.58], [-0.0, 2.68, 29.18], [-11.51, 2.22, 7.14], [-9.59, 4.58, 7.14], [-11.24, 5.11, 53.01], [-1.13, 2.39, 53.01], [-11.08, 1.48, 53.34], [-1.3, 4.19, 53.34], [-10.04, 2.29, 51.67], [-2.34, 5.0, 51.67], [-10.15, 4.45, 51.56], [-2.23, 1.73, 51.56], [-11.04, 5.03, 49.88], [-1.34, 2.32, 49.88], [-11.09, 1.54, 49.93], [-1.29, 4.26, 49.93], [-10.08, 2.3, 48.23], [-2.31, 5.03, 48.23], [-10.14, 4.47, 48.23], [-2.24, 1.76, 48.23], [-11.02, 5.02, 46.55], [-1.36, 2.31, 46.55], [-11.11, 1.53, 46.55], [-1.27, 4.25, 46.55], [-10.08, 2.3, 44.86], [-2.31, 5.03, 44.86], [-10.14, 4.47, 44.86], [-2.24, 1.76, 44.86], [-11.02, 5.02, 43.18], [-1.36, 2.31, 43.18], [-11.11, 1.53, 43.18], [-1.27, 4.25, 43.18], [-10.08, 2.3, 41.49], [-2.31, 5.03, 41.49], [-10.14, 4.47, 41.49], [-2.24, 1.76, 41.49], [-11.02, 5.02, 39.81], [-1.36, 2.31, 39.81], [-11.11, 1.53, 39.81], [-1.27, 4.25, 39.81], [-10.08, 2.3, 38.12], [-2.31, 5.03, 38.12], [-10.14, 4.47, 38.12], [-2.24, 1.76, 38.12], [-11.02, 5.02, 36.44], [-1.36, 2.31, 36.44], [-11.11, 1.53, 36.44], [-1.27, 4.25, 36.44], [-10.08, 2.28, 34.75], [-2.3, 5.0, 34.72], [-10.13, 4.43, 34.76], [-2.28, 1.72, 34.88], [-11.02, 4.91, 33.11], [-1.39, 2.18, 33.21], [-11.12, 1.41, 33.14], [-1.22, 4.1, 33.08], [-10.43, 1.6, 31.17], [-2.25, 4.89, 31.36], [-10.01, 4.85, 31.2], [-2.44, 1.4, 31.93], [-5.48, 5.11, 53.01], [-6.89, 2.39, 53.01], [-5.32, 1.48, 53.34], [-7.06, 4.19, 53.34], [-4.28, 2.29, 51.67], [-8.1, 5.0, 51.67], [-4.39, 4.45, 51.56], [-7.99, 1.73, 51.56], [-5.28, 5.03, 49.88], [-7.11, 2.32, 49.88], [-5.33, 1.54, 49.93], [-7.05, 4.26, 49.93], [-4.31, 2.3, 48.23], [-8.07, 5.03, 48.23], [-4.38, 4.47, 48.23], [-8.0, 1.76, 48.23], [-5.26, 5.02, 46.55], [-7.12, 2.31, 46.55], [-5.35, 1.53, 46.55], [-7.03, 4.25, 46.55], [-4.31, 2.3, 44.86], [-8.07, 5.03, 44.86], [-4.38, 4.47, 44.86], [-8.0, 1.76, 44.86], [-5.26, 5.02, 43.18], [-7.12, 2.31, 43.18], [-5.35, 1.53, 43.18], [-7.03, 4.25, 43.18], [-4.31, 2.3, 41.49], [-8.07, 5.03, 41.49], [-4.38, 4.47, 41.49], [-8.0, 1.76, 41.49], [-5.26, 5.02, 39.81], [-7.12, 2.31, 39.81], [-5.35, 1.53, 39.81], [-7.03, 4.25, 39.81], [-4.31, 2.3, 38.12], [-8.07, 5.03, 38.12], [-4.38, 4.47, 38.12], [-8.0, 1.76, 38.12], [-5.26, 5.02, 36.44], [-7.12, 2.31, 36.44], [-5.35, 1.53, 36.44], [-7.03, 4.25, 36.44], [-4.33, 2.28, 34.71], [-8.09, 5.04, 34.79], [-4.4, 4.46, 34.7], [-8.01, 1.77, 34.74], [-5.33, 5.02, 33.1], [-7.2, 2.37, 33.06], [-5.49, 1.55, 33.06], [-7.11, 4.29, 33.06], [-4.37, 1.7, 31.25], [-7.82, 5.19, 31.3], [-4.8, 4.86, 31.18], [-8.08, 1.9, 31.28]], "relaxed_positions_A": [[-7.67, 1.35, 8.36], [-5.75, 0.02, 8.36], [-5.75, 4.08, 10.26], [-7.67, 2.72, 10.26], [-7.68, 1.36, 12.17], [-5.76, 0.0, 12.17], [-5.76, 4.07, 14.09], [-7.68, 2.72, 14.09], [-7.68, 1.36, 16.01], [-5.76, 0.0, 16.01], [-5.76, 4.07, 17.93], [-7.68, 2.72, 17.93], [-7.68, 1.36, 19.85], [-5.76, 0.0, 19.85], [-5.76, 4.07, 21.77], [-7.68, 2.72, 21.77], [-7.68, 1.36, 23.69], [-5.76, 0.0, 23.69], [-5.81, 4.09, 25.64], [-7.69, 2.72, 25.64], [-7.7, 1.49, 27.67], [-5.87, 5.44, 27.6], [-5.67, 4.15, 29.58], [-7.73, 2.79, 29.75], [-7.67, 2.22, 7.14], [-5.75, 4.58, 7.14], [-3.83, 1.35, 8.36], [-1.91, 0.02, 8.36], [-1.91, 4.08, 10.26], [-3.83, 2.72, 10.26], [-3.84, 1.36, 12.17], [-1.92, 0.0, 12.17], [-1.92, 4.07, 14.09], [-3.84, 2.72, 14.09], [-3.84, 1.36, 16.01], [-1.92, 0.0, 16.01], [-1.92, 4.07, 17.93], [-3.84, 2.72, 17.93], [-3.84, 1.36, 19.85], [-1.92, 0.0, 19.85], [-1.92, 4.07, 21.77], [-3.84, 2.72, 21.77], [-3.84, 1.36, 23.69], [-1.92, 0.0, 23.69], [-1.93, 4.04, 25.56], [-3.88, 2.72, 25.57], [-3.9, 1.24, 27.38], [-1.91, 5.42, 27.43], [-1.93, 3.88, 29.17], [-3.92, 2.73, 29.11], [-3.83, 2.22, 7.14], [-1.91, 4.58, 7.14], [-11.51, 1.35, 8.36], [-9.59, 0.02, 8.36], [-9.59, 4.08, 10.26], [-11.52, 2.72, 10.26], [-11.52, 1.36, 12.17], [-9.6, 0.0, 12.17], [-9.6, 4.07, 14.09], [0.0, 2.72, 14.09], [0.0, 1.36, 16.01], [-9.6, 0.0, 16.01], [-9.6, 4.07, 17.93], [0.0, 2.72, 17.93], [0.0, 1.36, 19.85], [-9.6, 0.0, 19.85], [-9.6, 4.07, 21.77], [-11.52, 2.72, 21.77], [-11.52, 1.36, 23.69], [-9.6, 0.0, 23.69], [-9.57, 4.11, 25.66], [-11.5, 2.74, 25.57], [-11.49, 1.3, 27.4], [-9.55, 0.03, 27.62], [-9.73, 4.16, 29.6], [0.03, 2.67, 29.24], [-11.51, 2.22, 7.14], [-9.59, 4.58, 7.14], [-11.21, 5.09, 53.07], [-1.1, 2.38, 53.07], [-11.05, 1.46, 53.4], [-1.26, 4.17, 53.4], [-10.0, 2.27, 51.73], [-2.31, 4.98, 51.73], [-10.12, 4.43, 51.62], [-2.19, 1.71, 51.62], [-11.0, 5.01, 49.94], [-1.31, 2.3, 49.94], [-11.06, 1.52, 49.99], [-1.25, 4.24, 49.99], [-10.04, 2.29, 48.29], [-2.27, 5.01, 48.29], [-10.11, 4.45, 48.29], [-2.2, 1.74, 48.29], [-10.98, 5.0, 46.61], [-1.32, 2.3, 46.61], [-11.08, 1.51, 46.61], [-1.23, 4.23, 46.61], [-10.04, 2.29, 44.92], [-2.27, 5.01, 44.92], [-10.11, 4.45, 44.92], [-2.2, 1.74, 44.92], [-10.98, 5.0, 43.24], [-1.32, 2.3, 43.24], [-11.08, 1.51, 43.24], [-1.23, 4.23, 43.24], [-10.04, 2.29, 41.55], [-2.27, 5.01, 41.55], [-10.11, 4.45, 41.55], [-2.2, 1.74, 41.55], [-10.98, 5.0, 39.87], [-1.32, 2.3, 39.87], [-11.08, 1.51, 39.87], [-1.23, 4.23, 39.87], [-10.04, 2.29, 38.18], [-2.27, 5.01, 38.18], [-10.11, 4.45, 38.18], [-2.2, 1.74, 38.18], [-10.98, 5.0, 36.5], [-1.32, 2.3, 36.5], [-11.08, 1.51, 36.5], [-1.23, 4.23, 36.5], [-10.06, 2.26, 34.8], [-2.25, 4.98, 34.74], [-10.09, 4.4, 34.84], [-2.24, 1.7, 34.96], [-10.92, 4.88, 33.18], [-1.36, 2.14, 33.27], [-11.08, 1.37, 33.17], [-1.11, 4.04, 33.13], [-10.33, 1.6, 31.22], [-1.92, 4.93, 31.37], [-9.89, 4.85, 31.24], [-2.54, 1.25, 32.15], [-5.45, 5.09, 53.07], [-6.86, 2.38, 53.07], [-5.29, 1.46, 53.4], [-7.02, 4.17, 53.4], [-4.24, 2.27, 51.73], [-8.07, 4.98, 51.73], [-4.36, 4.43, 51.62], [-7.95, 1.71, 51.62], [-5.24, 5.01, 49.94], [-7.07, 2.3, 49.94], [-5.3, 1.52, 49.99], [-7.01, 4.24, 49.99], [-4.28, 2.29, 48.29], [-8.03, 5.01, 48.29], [-4.35, 4.45, 48.29], [-7.96, 1.74, 48.29], [-5.22, 5.0, 46.61], [-7.08, 2.3, 46.61], [-5.32, 1.51, 46.61], [-6.99, 4.23, 46.61], [-4.28, 2.29, 44.92], [-8.03, 5.01, 44.92], [-4.35, 4.45, 44.92], [-7.96, 1.74, 44.92], [-5.22, 5.0, 43.24], [-7.08, 2.3, 43.24], [-5.32, 1.51, 43.24], [-6.99, 4.23, 43.24], [-4.28, 2.29, 41.55], [-8.03, 5.01, 41.55], [-4.35, 4.45, 41.55], [-7.96, 1.74, 41.55], [-5.22, 5.0, 39.87], [-7.08, 2.3, 39.87], [-5.32, 1.51, 39.87], [-6.99, 4.23, 39.87], [-4.28, 2.29, 38.18], [-8.03, 5.01, 38.18], [-4.35, 4.45, 38.18], [-7.96, 1.74, 38.18], [-5.22, 5.0, 36.5], [-7.08, 2.3, 36.5], [-5.32, 1.51, 36.5], [-6.99, 4.23, 36.5], [-4.29, 2.25, 34.74], [-8.06, 5.04, 34.88], [-4.36, 4.43, 34.75], [-7.99, 1.75, 34.81], [-5.36, 5.02, 33.18], [-7.18, 2.37, 33.12], [-5.47, 1.54, 33.12], [-7.12, 4.26, 33.18], [-4.39, 1.6, 31.26], [-7.67, 5.23, 31.39], [-5.38, 5.03, 31.06], [-8.06, 1.92, 31.3]], "largest_force_eV_per_A": 0.03}, "notes_on_the_results": {"warnings": ["Alone, the slab of Si has states deep in its gap, as a face that isn't fully reconstructed does. Its bare levels, the dipole and the work may therefore be far from a real surface's, and so may the line-up where the crystals hardly bond.", "The joined cell has rearranged, moving an atom of N in InGaN₂ by 1.2 Å, and another search could end elsewhere."]}, "run_times": ["structure search with the learned potential PET-MAD and D3 (190 atoms): 593 s on 16 vCPUs (Intel Xeon).", "r²SCAN+rVV10 potentials and edges of a bulk crystal in our DFT code, 2 runs (2 to 8 atoms): 4 to 5 s each on 16 vCPUs (AMD EPYC, Intel Xeon).", "HSE06 band edges of a bulk crystal in our DFT code, 2 runs (2 to 8 atoms): 6 to 22 s each on 16 vCPUs (AMD EPYC, Intel Xeon).", "r²SCAN+rVV10 relaxation of a slab in our DFT code, 5 runs (78 to 190 atoms): 55 to 565 s each on 16 vCPUs (AMD EPYC).", "r²SCAN+rVV10 single point of a slab in our DFT code, 5 runs (78 to 190 atoms): 20 to 184 s each on 16 vCPUs (AMD EPYC, Intel Xeon)."]}